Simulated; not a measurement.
{"formula": "Sr5As3F", "space_group": "I4/mcm", "property": "phonon spectrum", "method": {"name": "harmonic phonons by finite displacements in r²SCAN+rVV10", "program": "Our DFT code for the forces and phonopy 4.13 for the interpolation, with our own scripts for the force constants and sums", "known_error": "In our tests of r²SCAN, 11 of 136 crystals with a measured structure had an imaginary mode, and in 7 crystals whose lowest mode was at 20i to 73i cm⁻¹, VASP's lay within 9 cm⁻¹ of it."}, "notes": ["The force constants are from frozen waves at 4 distinct wavevectors, on a superlattice that is at least 16 Å across.", "The LO–TO splitting is from Born charges and ε∞ found by perturbation theory in our DFT code with r²SCAN.", "The optical frequencies at Γ are without the shift of the longitudinal modes.", "The zone's boundary is listed only where a wave doubles the cell.", "The dispersion's lines are in the reciprocal axes of the conventional cell, and run from Γ up to the wave that doubles the primitive cell. A point with * is interpolated, which is least sure for the lowest branches, and can make a real mode imaginary. At ζ = 0 the longitudinal modes have their shift for that direction.", "A negative frequency is an imaginary one.", "Wavevectors q are in the reciprocal axes of the conventional cell.", "The remaining notes are on the crystal's structure and ground state.", "The gap in r²SCAN+rVV10 is typically 20 to 30% too narrow, by our tests."], "caution": "Some of these results are doubtful; see the notes after them.", "values": {"has_imaginary_modes": true, "most_imaginary_frequency_cm-1": -24, "most_imaginary_at": "q = (0, 0, 1)", "highest_frequency_cm-1": 329, "optical_frequencies_at_gamma_cm-1": [25, 64, 64, 64, 64, 64, 68, 70, 70, 71, 73, 77, 77, 77, 84, 84, 86, 97, 101, 101, 103, 103, 106, 116, 117, 118, 118, 123, 131, 138, 139, 139, 145, 148, 154, 154, 160, 162, 162, 171, 172, 172, 192, 198, 207, 261, 261, 262, 262, 310, 311], "highest_longitudinal_frequency_at_gamma_cm-1": 327, "frequencies_at_zone_boundary_cm-1": {"q = (0, 0, 1)": [-24, 38, 38, 49, 49, 66, 68, 70, 70, 72, 74, 74, 79, 79, 82, 83, 83, 93, 95, 100, 104, 105, 105, 109, 109, 109, 111, 112, 114, 117, 123, 123, 138, 138, 141, 149, 150, 152, 152, 155, 155, 159, 160, 170, 170, 181, 212, 219, 261, 261, 266, 266, 312, 329], "q = (1/2, 1/2, 0)": [21, 38, 44, 50, 57, 57, 65, 67, 71, 71, 72, 75, 78, 79, 80, 82, 85, 86, 88, 88, 90, 90, 103, 108, 111, 114, 116, 119, 121, 122, 124, 127, 129, 136, 145, 145, 149, 150, 152, 154, 159, 166, 166, 167, 177, 196, 199, 216, 262, 263, 265, 274, 311, 318], "q = (1/2, 0, 1/2)": [27, 27, 55, 55, 56, 56, 61, 61, 68, 68, 71, 71, 77, 77, 82, 82, 83, 83, 96, 96, 101, 101, 101, 101, 110, 110, 111, 111, 124, 124, 127, 127, 130, 130, 133, 133, 147, 147, 159, 159, 167, 167, 172, 172, 187, 187, 205, 205, 263, 263, 268, 268, 314, 314]}, "dispersion_cm-1": {"(ζ, 0, 0)": {"ζ = 0": [0, 0, 0, 25, 64, 64, 64, 64, 68, 70, 70, 70, 71, 73, 77, 77, 84, 84, 86, 93, 97, 101, 101, 103, 105, 106, 116, 117, 118, 119, 123, 131, 138, 139, 145, 148, 154, 154, 160, 162, 162, 165, 171, 172, 184, 192, 198, 207, 261, 261, 262, 277, 310, 311], "ζ = 1/2*": [24, 30, 50, 54, 54, 60, 62, 66, 67, 69, 70, 73, 76, 76, 81, 82, 85, 89, 91, 93, 95, 99, 104, 106, 107, 111, 114, 118, 123, 124, 126, 126, 127, 129, 132, 136, 143, 154, 158, 161, 165, 168, 168, 171, 187, 188, 202, 209, 262, 264, 266, 272, 310, 317], "ζ = 1": [-24, 38, 38, 49, 49, 66, 68, 70, 70, 72, 74, 74, 79, 79, 82, 83, 83, 93, 95, 100, 104, 105, 105, 109, 109, 109, 111, 112, 114, 117, 123, 123, 138, 138, 141, 149, 150, 152, 152, 155, 155, 159, 160, 170, 170, 181, 212, 219, 261, 261, 266, 266, 312, 329]}, "(ζ, ζ, 0)": {"ζ = 0": [0, 0, 0, 25, 64, 64, 64, 64, 68, 70, 70, 70, 71, 73, 77, 77, 84, 84, 86, 93, 97, 101, 101, 103, 105, 106, 116, 117, 118, 119, 123, 131, 138, 139, 145, 148, 154, 154, 160, 162, 162, 165, 171, 172, 184, 192, 198, 207, 261, 261, 262, 277, 310, 311], "ζ = 1/4*": [24, 29, 35, 55, 56, 59, 59, 63, 65, 68, 73, 74, 74, 75, 76, 80, 84, 86, 89, 89, 94, 97, 99, 106, 107, 111, 115, 120, 121, 125, 125, 127, 131, 133, 137, 144, 146, 156, 158, 162, 164, 167, 168, 169, 187, 192, 199, 210, 262, 263, 263, 276, 310, 314], "ζ = 1/2": [21, 38, 44, 50, 57, 57, 65, 67, 71, 71, 72, 75, 78, 79, 80, 82, 85, 86, 88, 88, 90, 90, 103, 108, 111, 114, 116, 119, 121, 122, 124, 127, 129, 136, 145, 145, 149, 150, 152, 154, 159, 166, 166, 167, 177, 196, 199, 216, 262, 263, 265, 274, 311, 318]}, "(0, 0, ζ)": {"ζ = 0": [0, 0, 0, 25, 64, 64, 64, 64, 64, 68, 70, 70, 73, 75, 77, 77, 77, 84, 84, 97, 101, 101, 103, 103, 106, 111, 117, 118, 118, 123, 127, 131, 138, 139, 139, 145, 148, 154, 154, 160, 162, 162, 172, 172, 191, 192, 198, 207, 261, 261, 262, 262, 311, 327], "ζ = 1/2*": [-6, 25, 25, 45, 57, 57, 65, 69, 69, 71, 71, 73, 76, 79, 79, 79, 83, 83, 86, 100, 100, 100, 104, 107, 108, 108, 116, 117, 120, 120, 124, 130, 135, 139, 139, 148, 149, 152, 152, 155, 161, 161, 170, 170, 176, 185, 210, 212, 261, 261, 265, 265, 311, 328], "ζ = 1": [-24, 38, 38, 49, 49, 66, 68, 70, 70, 72, 74, 74, 79, 79, 82, 83, 83, 93, 95, 100, 104, 105, 105, 109, 109, 109, 111, 112, 114, 117, 123, 123, 138, 138, 141, 149, 150, 152, 152, 155, 155, 159, 160, 170, 170, 181, 212, 219, 261, 261, 266, 266, 312, 329]}}, "density_of_states": {"bin_width_cm-1": 20, "percent_of_modes": [1, 4, 6, 16, 14, 12, 13, 9, 8, 3, 4, 0, 0, 7, 0, 3, 0], "percent_imaginary": 0.2}, "mean_frequency_cm-1": null, "zero_point_energy_meV_per_atom": null, "vibrational_entropy_J_per_K_mol_atoms": null, "isochoric_heat_capacity_J_per_K_mol_atoms": null}, "structure": {"cell": {"a": 8.471, "c": 14.182}, "sites": [["Sr", "4c", 0, 0, 0], ["Sr", "16l", 0.1532, 0.6532, 0.1377], ["As", "4a", 0, 0, 0.25], ["As", "8h", 0.3456, 0.8456, 0], ["F", "4b", 0, 0.5, 0.25]], "relaxed_in": "r²SCAN+rVV10", "starting_structure": "a guess, made by putting other elements into another crystal's structure, and relaxing or resizing it with learned potentials"}, "ground_state": {"method": "r²SCAN+rVV10", "program": "our DFT code", "energy_above_hull_meV_per_atom": 0, "magnetic_order": "none"}, "notes_on_the_results": {"notes": ["There are imaginary modes at 1 of the 4 wavevectors that were calculated. The lowest calculated mode is 24i cm⁻¹ at the zone-boundary point q = (0, 0, 1). It has 98% of its kinetic energy on Sr. Sr moves furthest. So the crystal would probably distort at 0 K, unless zero-point motion prevents it. Heat can make such a structure stable, which harmonic phonons can't show.", "The sums over the modes don't count as values, since they need every mode to be real. With every imaginary mode, which is 0.2% of all, taken as a real one of the same size, the sums over the zone give a mean frequency of 129 cm⁻¹, a zero-point energy of 24.1 meV per atom, and at 298 K an entropy of 40.9 and a heat capacity of 24.0 J/(K·mol of atoms). The lowest gap in the spectrum runs from 219 to 261 cm⁻¹."]}, "run_times": {"this_property": ["Our DFT code, r²SCAN+rVV10 single point (18 atoms, 4×4×4 k-mesh): 29 s on 4 vCPUs (AMD EPYC).", "Our DFT code, r²SCAN+rVV10 single point, 41 runs: from 20 s (18 atoms, 4×4×4 k-mesh) to 67 s (36 atoms, 32 k-points) on 16 vCPUs, summing to 29 min.", "Our DFT code, r²SCAN DFPT permittivity and Born charges with their ground state (18 atoms, 75 k-points, further k-points of its own for the field's response): 55 s on 16 vCPUs (AMD EPYC).", "phonopy, phonon spectrum and thermal properties from given force constants (18 atoms): 3 s on 4 vCPUs (AMD EPYC).", "phonopy, phonon density of states from given force constants (18 atoms): 2 s on 4 vCPUs (AMD EPYC).", "phonopy, phonon dispersion from given force constants (18 atoms): 2 s on 4 vCPUs (AMD EPYC).", "Together these used 8.0 vCPU-hours."]}}